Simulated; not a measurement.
{"property": "how strain changes a point defect's energies", "host": "zinc-blende AlAs", "formula": "AlAs", "defect": "Be on a site of Al paired with an interstitial H", "symbol": "Be_Al–H_i", "method": "Plane-wave PAW DFT, in a supercell of 256 sites with one k-point away from Γ, Gaussian smearing of 0.01 eV and no symmetry, at 0 K and without vibrations, dispersion or spin–orbit coupling. Each charge starts from its own lowest site, structure and spin, which a search of many sites, rebonded shapes and random moves had found in r²SCAN and HSE06, without strain and with an older build. HSE06 relaxed the atoms to 0.005 eV/Å without strain, and to 0.01 at each strain of the series. DD-r²SCAN and r²SCAN each moved the atoms again, without strain. Each method has its own lattice and elastic constants, and its cutoff's middle is 510 eV in HSE06, 570 eV in DD-r²SCAN and 570 eV in r²SCAN. DD-r²SCAN is a dielectric-dependent global hybrid on r²SCAN, whose 12.1% of exact exchange is the inverse of r²SCAN's optical permittivity. G₀W₀ gives only the slope of the host's gap, on r²SCAN's orbitals and lattice and among 6×6×6 k-points. Each relaxed cell was searched for lower electronic states. A strained one starts from the unstrained structure and magnetic order, so another form may come lower under strain. Dipoles come from the stress less the perfect supercell's, averaged over the defect's own symmetry.", "known_error": "Against measurements, and as a share of their mean size, HSE06 missed the volumes of 12 dopants in Si, Ge, GaAs and diamond by 20% on average, the pressure shifts of 16 levels in Si, Ge, GaAs and InP by 19%, and the traceless dipoles of 6 defects in Si and diamond by 26%, with every clear sign right. Most of those levels' shifts are largely the band's own. No other host was checked, and so no oxide or nitride.", "definitions": "Strain and stress are positive in tension. The conventional cell's a lies along x and its b in the plane of x and y, and tensors are listed as xx, yy, zz, yz, xz and xy. The elastic dipole is minus the formation energy's slope in the strain, with the atoms' chemical potentials fixed. The relaxation volume is that energy's slope in the pressure, where 1 Å³ is 6.24 meV/GPa. It's the crystal's change of volume at a fixed number of sites. An atom's listed neighbours are only its nearest, and may leave out bonds that are over about a tenth longer. Under biaxial strain the crystal is a film on the named plane with a free face, and under uniaxial stress a bar along the named direction with free sides, both by linear elasticity. Slopes are for the printed orientation under each equivalent plane or direction. The series takes at each sign the one that lowers the energy most, as if the defect could turn.", "notes": ["By the search it can also take the charge -2, at which it wasn't strained."], "host_crystal": {"space_group": "F-43m", "a_b_c_Å": {"HSE06": [5.682, 5.682, 5.682], "DD-r²SCAN": [5.667, 5.667, 5.667], "r²SCAN": [5.679, 5.679, 5.679]}, "volume_per_atom_Å3": {"HSE06": 22.94, "DD-r²SCAN": 22.76, "r²SCAN": 22.89}, "bulk_modulus_GPa": {"HSE06": 76, "DD-r²SCAN": 78, "r²SCAN": 76}, "elastic_constants_in_HSE06_GPa": {"C11": 116, "C12": 55, "C44": 57}, "band_gap_eV": {"HSE06": 2.09, "DD-r²SCAN": 2.34, "r²SCAN": 1.81}, "gap_under_pressure_meV_per_GPa": {"HSE06": -20.7, "DD-r²SCAN": -18.4, "r²SCAN": -19.6, "G₀W₀": -13.2}}, "states": [{"charge": 0, "net_spin_μB": 0, "structure_in_HSE06": {"point_group_within_0.04_Å": "3m", "in_words": "One Be has 1 H at 1.79 Å and 3 As at 2.23 Å, and lies 0.54 Å from a site of Al, which in the perfect crystal has 4 neighbours at a mean 2.46 Å. One H lies between the sites, with 1 As at 1.52 Å and 1 Be at 1.79 Å. The host's other largest moves are As by 0.31 Å.", "nearest_atoms_Å": ["H -0.52 -0.52 -0.52", "Be 0.52 0.52 0.52", "As -1.40 -1.40 -1.40", "As 1.58 1.58 -1.13", "As 1.58 -1.13 1.58", "As -1.13 1.58 1.58"]}, "Bader_charges_and_volumes_in_HSE06": "Be +1.56 e and 2.9 Å³; H -0.34 e and 7.7 Å³; the perfect host's Al +2.07 e and 7.4 Å³; the perfect host's As -2.07 e and 38.5 Å³", "elastic_dipole_eV": {"HSE06": [-0.4, -0.4, -0.4, 1.3, 1.3, 1.3], "DD-r²SCAN": [-0.3, -0.3, -0.3, 1.3, 1.3, 1.3], "r²SCAN": [-0.4, -0.4, -0.4, 1.3, 1.3, 1.3]}, "relaxation_volume_Å3": {"HSE06": -0.8, "DD-r²SCAN": -0.6, "r²SCAN": -0.7}, "slopes_of_the_formation_energy": {"meV_per_%_of_biaxial_strain": {"(0 0 1), (0 1 0), (1 0 0)": {"HSE06": 4, "DD-r²SCAN": 3, "r²SCAN": 4}}, "meV_per_%_of_strain_under_uniaxial_stress": {"[1 1 0], [0 1 1], [1 0 1]": {"HSE06": -11, "DD-r²SCAN": -12, "r²SCAN": -11}, "[1 -1 0], [1 0 -1], [0 1 -1]": {"HSE06": 15, "DD-r²SCAN": 15, "r²SCAN": 15}}}}], "agreement_of_the_methods": "Each of the defect's volumes and slopes has 3 methods. Of the 3 that aren't close to zero, they agree on every sign, and their range is a median 8% of the largest size.", "series_in_HSE06": {"hydrostatic_pressure": {"volume_change_%": [-1.5, 0.0, 1.5], "pressure_GPa": [1.17, 0.0, -1.1], "band_gap_eV": [2.067, 2.091, 2.115], "charge_0": {"change_in_formation_energy_meV": [-7, 0, 4], "mean_distance_from_Be_to_its_1_nearest_H_Å": [1.765, 1.792, 1.814], "mean_distance_from_H_to_its_1_nearest_As_Å": [1.52, 1.522, 1.524]}}, "biaxial_strain_on_(0 0 1)_unless_another_is_named": {"strain_%": [-2.0, -1.0, 0.0, 1.0, 2.0], "stress_GPa": [-2.53, -1.23, 0.0, 1.15, 2.24], "volume_change_per_unit_strain": 1.05, "band_gap_eV": [1.917, 2.006, 2.091, 1.98, 1.877], "charge_0": {"change_in_formation_energy_meV": [-22, -7, 0, 1, -2], "mean_distance_from_Be_to_its_1_nearest_H_Å": [1.762, 1.773, 1.792, 1.816, 1.841], "mean_distance_from_H_to_its_1_nearest_As_Å": [1.522, 1.521, 1.522, 1.523, 1.525]}}, "uniaxial_stress_along_[1 1 0]_unless_another_is_named": {"strain_%": [-1.0, 0.0, 1.0], "stress_GPa": [-1.19, 0.0, 1.14], "volume_change_per_unit_strain": 0.51, "band_gap_eV": [2.005, 2.091, 2.03], "charge_0": {"direction": ["[1 -1 0]", null, "[1 1 0]"], "change_in_formation_energy_meV": [-16, 0, -14], "mean_distance_from_Be_to_its_1_nearest_H_Å": [1.793, 1.792, 1.818], "mean_distance_from_H_to_its_1_nearest_As_Å": [1.522, 1.522, 1.523]}}}, "run_times": ["HSE06 relaxation and search for lower states of the perfect supercell, in the DFT code (256 atoms): 82 s on one H200.", "HSE06 relaxation and search for lower states, in the DFT code (257 atoms): 106 s on one H100.", "HSE06 relaxations and searches for lower states under strain of the perfect supercell, in the DFT code, 3 runs (256 atoms): 155 to 163 s each on one H200.", "HSE06 relaxations and searches for lower states under strain of the perfect supercell, in the DFT code (256 atoms): 311 s on one H100.", "HSE06 relaxations and searches for lower states under strain, in the DFT code (257 atoms): 725 s on one H100.", "DD-r²SCAN relaxation and search for lower states of the perfect supercell, in the DFT code (256 atoms): 118 s on one H200.", "DD-r²SCAN relaxation and search for lower states, in the DFT code (257 atoms): 132 s on one H100.", "r²SCAN relaxation and search for lower states of the perfect supercell, in the DFT code (256 atoms): 209 s on 32 vCPUs (AMD EPYC).", "r²SCAN relaxation and search for lower states, in the DFT code (257 atoms): 478 s on 32 vCPUs (AMD EPYC 9755)."]}